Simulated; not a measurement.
{"property": "segregation of a dopant, solute or vacancy to a planar fault", "host": "Pt", "host_structure": "fcc", "fault": "top of the slip by 1/6[1 1 -2] on (1 1 1)", "guest": "Pd on a site of Pt", "series": ["Guests on sites of Pt at the top of the slip by 1/6[1 1 -2] on (1 1 1) in fcc Pt"], "definition": "A segregation energy is that of the cell with the guest at a site, less that with it at the reference, 10.3 Å from the fault's middle. A negative one means that the fault binds the guest. The crystal has slipped by 0.88 of the vector, where its energy is highest, so a negative one lowers the barrier to slip.", "method": "r²SCAN, with plane waves and PAW, in a fixed periodic cell of 120 sites, in which the faults lie 23 Å apart and the guest 9.7 Å from its images. The learned potential PET-MAD, which knows no charge, relaxed 15 starts, with the guest or its neighbours pushed off each site. r²SCAN relaxed every atom, from each ideal site, keeping each start's symmetry, with each atomic plane's centre held sideways. The plane waves faded out smoothly about a cutoff of 570 eV, with Gaussian smearing of 0.2 eV, and energies are taken to zero width. It was relaxed on 4×4×1 k-points, and its energy is on 7×7×2. The DFT code's search for lower electronic states ran on each final structure, on the coarser mesh, and included magnetic ones. PBEsol and RPBE repeated the main sites as single points on r²SCAN's structures, at 360 and 360 eV. The structures were scaled by 0.994 for PBEsol and 1.013 for RPBE, which brings the pure host to that functional's own volume. There is no spin–orbit coupling, and no vibration or temperature. Neighbours are listed out to 3.40 Å, or to 1.22 times the nearest one's distance if that is more.", "known_errors": "These segregation energies haven't been checked against measurements. Wider or longer cells, or denser k-meshes, moved the energies of ten substitutional solutes in nonmagnetic elemental metals by 0.005 eV (5%) on average, and at most by 0.02. Larger cells weren't tried in compounds. A search with three times the starts and no symmetry changed one of 13 cases drawn at random, none of them an interstitial, by over 0.01 eV. That was Ni in TiN, by 0.06, which can leave its site in several directions. A metal's expansion is an estimate, corrected by the finer mesh's stress and a guessed stiffness, and can differ by 0.05 Å from its relaxed structure's.", "segregation_energy_on_the_site_nearest_the_fault's_middle_eV": {"r2SCAN": -0.004, "PBEsol": -0.003, "RPBE": -0.009}, "agreement": "Every method is within 0.01 of zero.", "lowest_site_near_the_fault": {"height_ang": -3.47, "segregation_energy_eV": {"r2SCAN": -0.015, "PBEsol": -0.011, "RPBE": -0.012}}, "sites": [{"height_ang": -1.17, "segregation_energy_eV": {"r2SCAN": -0.004, "PBEsol": -0.003, "RPBE": -0.009}, "r2SCAN": {"without_the_guest": {"neighbours_ang": "8 Pt at 2.787, 3 Pt at 2.806, 1 Pt at 2.950", "bader_charge_e": -0.01}, "neighbours_ang": "6 Pt at 2.786, 2 Pt at 2.790, 3 Pt at 2.806, 1 Pt at 2.933", "move_off_the_site_ang": 0.01, "bader_charge_e": 0.16, "segregation_on_the_coarser_mesh_eV": -0.005}}, {"height_ang": -3.47, "segregation_energy_eV": {"r2SCAN": -0.015, "PBEsol": -0.011, "RPBE": -0.012}, "r2SCAN": {"without_the_guest": {"neighbours_ang": "3 Pt at 2.782, 6 Pt at 2.787, 3 Pt at 2.806", "bader_charge_e": 0.01}, "neighbours_ang": "8 Pt at 2.782, 1 Pt at 2.785, 3 Pt at 2.803", "move_off_the_site_ang": 0.0, "bader_charge_e": 0.18, "segregation_on_the_coarser_mesh_eV": -0.017}}, {"height_ang": -5.74, "segregation_energy_eV": {"r2SCAN": -0.002}, "r2SCAN": {"without_the_guest": {"neighbours_ang": "6 Pt at 2.784, 6 Pt at 2.787", "bader_charge_e": 0.0}, "neighbours_ang": "12 Pt at 2.781", "move_off_the_site_ang": 0.0, "bader_charge_e": 0.18, "segregation_on_the_coarser_mesh_eV": -0.003}}, {"height_ang": -8.01, "segregation_energy_eV": {"r2SCAN": 0.0}, "r2SCAN": {"without_the_guest": {"neighbours_ang": "12 Pt at 2.786", "bader_charge_e": 0.0}, "neighbours_ang": "12 Pt at 2.783", "move_off_the_site_ang": 0.0, "bader_charge_e": 0.17, "segregation_on_the_coarser_mesh_eV": -0.002}}, {"height_ang": -10.29, "role": "the reference", "stands_at_eV": 0.0, "r2SCAN": {"without_the_guest": {"neighbours_ang": "12 Pt at 2.787", "bader_charge_e": 0.0}, "neighbours_ang": "12 Pt at 2.784", "move_off_the_site_ang": 0.0, "bader_charge_e": 0.17}}], "change_in_the_fault's_energy_for_each_percent_of_those_sites_mJ_per_m2": {"about": "It's an estimate for dilute guests spread at random, with no segregation. One part sums the energies on the 6 atomic planes of Pt nearest the fault, and is uncertain by about 0.7, from the reference alone. The other is from the fault's own stress, as each per cent changes the lattice by −0.011%, taken as alike along all axes.", "r2SCAN": -1.4, "its_parts": {"from_the_sites": -1.0, "from_the_lattice": -0.5}}, "relaxation_volume_at_the_reference_from_the_cell's_pressure_r2SCAN_ang3": -0.5, "clean_fault_r2SCAN": {"energy_mJ_per_m2": 338, "expansion_along_the_normal_ang": 0.09, "volume_for_each_site_ang3": 15.37}, "perfect_crystal_r2SCAN": {"space_group": "Fm-3m (225)", "unstrained_cell_to_which_the_indices_refer": {"a_ang": 3.942, "b_ang": 3.942, "c_ang": 3.942, "alpha": 90.0, "beta": 90.0, "gamma": 90.0}, "bulk_modulus_at_fixed_shape_and_sites_GPa": 271}, "structures_r2SCAN": {"about": "The atoms are those nearest the guest, in Å from it, with z along the fault's normal.", "cell_ang": [[8.361, -4.827, 0.0], [0.0, 9.655, 0.0], [-0.167, 1.513, 22.847]], "at_a_height_of_-1.17_ang": ["Pd 0.000 0.000 0.000", "Pt -1.390 2.414 -0.006", "Pt -0.165 1.520 2.329", "Pt 1.395 -2.411 -0.007", "Pt 1.235 -0.903 2.329", "Pt -1.393 -2.414 -0.010", "Pt -2.787 0.000 -0.010", "Pt 1.395 2.416 -0.008", "Pt 2.791 -0.001 -0.009", "Pt -1.389 -0.803 -2.301", "Pt 0.002 1.607 -2.300", "Pt 1.393 -0.803 -2.300", "Pt -1.555 -0.898 2.319", "Pt 2.616 1.510 2.323", "Pt 0.002 -3.214 -2.303", "Pt -2.782 1.608 -2.303", "Pt 2.786 1.608 -2.303", "Pt -2.950 1.511 2.325", "Pt -0.166 -3.311 2.325", "Pt -0.165 -0.096 4.620", "Pt 1.227 3.925 2.328", "Pt 4.013 -0.901 2.328", "Pt 2.619 -3.316 2.328", "Pt -1.562 3.926 2.328", "Pt -4.178 2.414 -0.010", "Pt -4.179 -2.413 -0.011", "Pt 0.002 -4.826 -0.010", "Pt -2.784 -3.216 -2.309", "Pt -1.391 4.021 -2.308", "Pt 2.787 -3.215 -2.308"], "at_the_reference": ["Pd 0.000 0.000 0.000", "Pt 1.392 2.411 0.000", "Pt 1.392 0.804 2.273", "Pt 2.784 0.000 0.000", "Pt -1.392 -2.411 0.000", "Pt 0.000 -1.608 2.273", "Pt 1.392 -2.411 0.000", "Pt -2.784 0.000 0.000", "Pt -1.393 0.804 2.273", "Pt -1.392 2.411 0.000", "Pt 1.392 -0.804 -2.274", "Pt -1.393 -0.804 -2.274", "Pt 0.000 1.608 -2.274", "Pt 2.784 1.607 -2.272", "Pt -2.784 -1.608 2.271", "Pt 2.784 -1.608 2.271", "Pt -2.784 1.607 -2.272", "Pt 0.000 3.215 2.271", "Pt 0.000 -3.215 -2.272", "Pt 0.000 1.608 4.543", "Pt -1.393 -0.804 4.544", "Pt 1.393 -0.804 4.544", "Pt 1.393 0.804 -4.548", "Pt 0.000 -1.608 -4.548", "Pt -1.393 0.804 -4.548", "Pt 2.785 3.217 2.274", "Pt 4.178 -0.804 -2.275", "Pt -2.786 -3.217 -2.275", "Pt -1.393 4.021 -2.275", "Pt 1.393 -4.021 2.274"]}, "run_times": ["r²SCAN relaxation of the perfect crystal, in the DFT code (1 atoms): 16 s on 8 vCPUs (AMD EPYC).", "r²SCAN single points of the perfect crystal, in the DFT code (10 atoms): 279 s on 8 vCPUs (AMD EPYC).", "r²SCAN relaxations and single points along a slip, in the DFT code, 2 runs (10 atoms): 552 to 7,448 s each on 16 vCPUs (Intel Xeon, Intel Xeon 6975P-C).", "a search of a guest's sites and forms on the learned potential PET-MAD (120 atoms): 53 s on 16 vCPUs (Intel Xeon).", "r²SCAN runs of the wide cell without a guest, in the DFT code, 2 runs (120 atoms): 304 to 2,115 s each on 16 vCPUs (Intel Xeon 6975P-C).", "r²SCAN relaxation and single point of a guest at one site, in the DFT code, 5 runs (120 atoms): 85 to 92 s each on one H100.", "PBEsol search for the perfect crystal's volume, in the DFT code (1 atoms): 5 s on 8 vCPUs (AMD EPYC).", "PBEsol single points on r²SCAN's structures, in the DFT code, 3 runs (120 atoms): 982 to 2,292 s each on 16 vCPUs (Intel Xeon, Intel Xeon 6975P-C).", "RPBE search for the perfect crystal's volume, in the DFT code (1 atoms): 5 s on 8 vCPUs (AMD EPYC).", "RPBE single points on r²SCAN's structures, in the DFT code, 3 runs (120 atoms): 1,428 to 2,935 s each on 16 vCPUs (AMD EPYC 9755, Intel Xeon)."]}